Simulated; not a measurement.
{"formula": "Sr3Si2P4", "space_group": "C2/c", "property": "infrared spectrum", "method": {"name": "r²SCAN+rVV10, from the harmonic vibrations at Γ and the Born charges, with the response to a field in r²SCAN", "program": "dft", "known_error": "In our tests of r²SCAN on 200 measured infrared and Raman lines of 41 crystals, half of the frequencies were within 1.6% and nine in ten within 7%, soft ones worst, but no intensity was compared with a measurement."}, "notes": ["By symmetry, the optical modes are 12Ag + 15Bg, seen in Raman spectra alone; and 11Au + 13Bu, seen in infrared spectra alone.", "Only a few kinds of bond are examined in naming a mode's motion, so it may also stretch others.", "The lines are at their harmonic, transverse frequencies. Stability away from Γ wasn't calculated. Intensities are areas, averaged over directions and for a mole of the formula as it's written. A relative one has the largest as 100, and is null where symmetry forbids the line. Brackets give the direction of the field that is absorbed. Only the main shares of the kinetic energy are given.", "The remaining notes are on the crystal's structure and ground state.", "The gap in r²SCAN+rVV10 is typically 20 to 30% too narrow, by our tests."], "values": {"infrared_active_lines": 24, "strongest_line_cm-1": 438, "its_intensity_km_per_mol": 859, "total_intensity_km_per_mol": 4551, "highest_polar_longitudinal_frequency_cm-1": 507, "lines": [{"frequency_cm-1": 71, "symmetry": "Bg", "relative_intensity": null, "raman_active": true, "kinetic_energy": "Sr 84%"}, {"frequency_cm-1": 71, "symmetry": "Bu (⊥ b)", "relative_intensity": 4, "raman_active": false, "kinetic_energy": "Sr 93%"}, {"frequency_cm-1": 81, "symmetry": "Ag", "relative_intensity": null, "raman_active": true, "kinetic_energy": "Sr 84%"}, {"frequency_cm-1": 81, "symmetry": "Bg", "relative_intensity": null, "raman_active": true, "kinetic_energy": "Sr 83%"}, {"frequency_cm-1": 101, "symmetry": "Au (∥ b)", "relative_intensity": 1, "raman_active": false, "kinetic_energy": "Sr 93%"}, {"frequency_cm-1": 102, "symmetry": "Bu (⊥ b)", "relative_intensity": 3, "raman_active": false, "kinetic_energy": "Sr 93%"}, {"frequency_cm-1": 106, "symmetry": "Bg", "relative_intensity": null, "raman_active": true, "kinetic_energy": "Sr 90%"}, {"frequency_cm-1": 108, "symmetry": "Ag", "relative_intensity": null, "raman_active": true, "kinetic_energy": "Sr 96%"}, {"frequency_cm-1": 108, "symmetry": "Bu (⊥ b)", "relative_intensity": 6, "raman_active": false, "kinetic_energy": "Sr 77%"}, {"frequency_cm-1": 109, "symmetry": "Bg", "relative_intensity": null, "raman_active": true, "kinetic_energy": "Sr 87%"}, {"frequency_cm-1": 117, "symmetry": "Bg", "relative_intensity": null, "raman_active": true, "kinetic_energy": "Sr 87%"}, {"frequency_cm-1": 121, "symmetry": "Au (∥ b)", "relative_intensity": 7, "raman_active": false, "kinetic_energy": "Sr 55%, P 30%, Si 15%"}, {"frequency_cm-1": 121, "symmetry": "Bu (⊥ b)", "relative_intensity": 13, "raman_active": false, "kinetic_energy": "Sr 44%, P 31%, Si 25%"}, {"frequency_cm-1": 131, "symmetry": "Bu (⊥ b)", "relative_intensity": 3, "raman_active": false, "kinetic_energy": "Sr 76%"}, {"frequency_cm-1": 132, "symmetry": "Ag", "relative_intensity": null, "raman_active": true, "kinetic_energy": "Sr 92%"}, {"frequency_cm-1": 136, "symmetry": "Bg", "relative_intensity": null, "raman_active": true, "kinetic_energy": "Sr 87%"}, {"frequency_cm-1": 148, "symmetry": "Au (∥ b)", "relative_intensity": 26, "raman_active": false, "kinetic_energy": "Sr 76%, P 17%"}, {"frequency_cm-1": 161, "symmetry": "Bu (⊥ b)", "relative_intensity": 26, "raman_active": false, "kinetic_energy": "Sr 40%, P 34%, Si 26%"}, {"frequency_cm-1": 161, "symmetry": "Bg", "relative_intensity": null, "raman_active": true, "kinetic_energy": "P 46%, Sr 29%, Si 26%"}, {"frequency_cm-1": 169, "symmetry": "Ag", "relative_intensity": null, "raman_active": true, "kinetic_energy": "P 61%, Si 32%"}, {"frequency_cm-1": 173, "symmetry": "Au (∥ b)", "relative_intensity": 0, "raman_active": false, "kinetic_energy": "P 67%, Si 33%"}, {"frequency_cm-1": 185, "symmetry": "Bu (⊥ b)", "relative_intensity": 14, "raman_active": false, "kinetic_energy": "P 45%, Sr 33%, Si 22%"}, {"frequency_cm-1": 201, "symmetry": "Bg", "relative_intensity": null, "raman_active": true, "kinetic_energy": "P 56%, Si 31%"}, {"frequency_cm-1": 206, "symmetry": "Ag", "relative_intensity": null, "raman_active": true, "kinetic_energy": "P 70%, Si 22%"}, {"frequency_cm-1": 207, "symmetry": "Bg", "relative_intensity": null, "raman_active": true, "kinetic_energy": "P 67%, Sr 17%, Si 15%"}, {"frequency_cm-1": 217, "symmetry": "Au (∥ b)", "relative_intensity": 10, "raman_active": false, "kinetic_energy": "P 89%"}, {"frequency_cm-1": 221, "symmetry": "Ag", "relative_intensity": null, "raman_active": true, "kinetic_energy": "P 84%"}, {"frequency_cm-1": 222, "symmetry": "Bu (⊥ b)", "relative_intensity": 14, "raman_active": false, "kinetic_energy": "P 92%"}, {"frequency_cm-1": 230, "symmetry": "Au (∥ b)", "relative_intensity": 2, "raman_active": false, "kinetic_energy": "P 95%"}, {"frequency_cm-1": 232, "symmetry": "Bu (⊥ b)", "relative_intensity": 28, "raman_active": false, "kinetic_energy": "P 85%"}, {"frequency_cm-1": 234, "symmetry": "Bg", "relative_intensity": null, "raman_active": true, "kinetic_energy": "P 72%, Si 19%"}, {"frequency_cm-1": 238, "symmetry": "Au (∥ b)", "relative_intensity": 12, "raman_active": false, "kinetic_energy": "P 93%"}, {"frequency_cm-1": 243, "symmetry": "Ag", "relative_intensity": null, "raman_active": true, "kinetic_energy": "P 94%"}, {"frequency_cm-1": 245, "symmetry": "Bg", "relative_intensity": null, "raman_active": true, "kinetic_energy": "P 78%"}, {"frequency_cm-1": 253, "symmetry": "Ag", "relative_intensity": null, "raman_active": true, "kinetic_energy": "P 82%, Si 17%"}, {"frequency_cm-1": 255, "symmetry": "Bg", "relative_intensity": null, "raman_active": true, "kinetic_energy": "P 59%, Si 39%"}, {"frequency_cm-1": 263, "symmetry": "Bu (⊥ b)", "relative_intensity": 66, "raman_active": false, "kinetic_energy": "P 65%, Si 31%"}, {"frequency_cm-1": 318, "symmetry": "Au (∥ b)", "relative_intensity": 0, "raman_active": false, "kinetic_energy": "P 92%"}, {"frequency_cm-1": 331, "symmetry": "Bu (⊥ b)", "relative_intensity": 31, "raman_active": false, "kinetic_energy": "P 75%, Si 24%", "motion": "stretches Si–P"}, {"frequency_cm-1": 333, "symmetry": "Ag", "relative_intensity": null, "raman_active": true, "kinetic_energy": "P 92%"}, {"frequency_cm-1": 354, "symmetry": "Bg", "relative_intensity": null, "raman_active": true, "kinetic_energy": "P 77%, Si 23%", "motion": "stretches Si–P"}, {"frequency_cm-1": 358, "symmetry": "Ag", "relative_intensity": null, "raman_active": true, "kinetic_energy": "Si 52%, P 48%", "motion": "stretches Si–P"}, {"frequency_cm-1": 360, "symmetry": "Bg", "relative_intensity": null, "raman_active": true, "kinetic_energy": "Si 53%, P 47%", "motion": "stretches Si–P"}, {"frequency_cm-1": 427, "symmetry": "Au (∥ b)", "relative_intensity": 60, "raman_active": false, "kinetic_energy": "Si 65%, P 35%", "motion": "stretches Si–P"}, {"frequency_cm-1": 429, "symmetry": "Bu (⊥ b)", "relative_intensity": 60, "raman_active": false, "kinetic_energy": "Si 61%, P 39%", "motion": "stretches Si–P"}, {"frequency_cm-1": 438, "symmetry": "Au (∥ b)", "relative_intensity": 100, "raman_active": false, "kinetic_energy": "Si 62%, P 38%", "motion": "stretches Si–P"}, {"frequency_cm-1": 441, "symmetry": "Bu (⊥ b)", "relative_intensity": 35, "raman_active": false, "kinetic_energy": "Si 59%, P 40%", "motion": "stretches Si–P"}, {"frequency_cm-1": 462, "symmetry": "Bg", "relative_intensity": null, "raman_active": true, "kinetic_energy": "Si 64%, P 36%", "motion": "stretches Si–P"}, {"frequency_cm-1": 469, "symmetry": "Ag", "relative_intensity": null, "raman_active": true, "kinetic_energy": "Si 67%, P 33%", "motion": "stretches Si–P"}, {"frequency_cm-1": 502, "symmetry": "Ag", "relative_intensity": null, "raman_active": true, "kinetic_energy": "Si 86%", "motion": "stretches Si–Si"}, {"frequency_cm-1": 502, "symmetry": "Au (∥ b)", "relative_intensity": 8, "raman_active": false, "kinetic_energy": "Si 89%", "motion": "stretches Si–Si"}]}, "structure": {"cell": {"a": 9.009, "b": 16.35, "c": 7.184, "beta": 122.34}, "sites": [["Sr", "4e", 0, 0.0575, 0.25], ["Sr", "4e", 0, 0.5646, 0.25], ["Sr", "4e", 0, 0.8118, 0.25], ["Si", "8f", 0.1542, 0.32, 0.3462], ["P", "8f", 0.2451, 0.4307, 0.2546], ["P", "8f", 0.2467, 0.1973, 0.2867]], "relaxed_in": "r²SCAN+rVV10", "starting_structure": "a guess, made by putting other elements into another crystal's structure, and relaxing or resizing it with learned potentials"}, "ground_state": {"method": "r²SCAN+rVV10", "program": "dft", "energy_above_hull_meV_per_atom": 0, "magnetic_order": "none"}, "notes_on_the_results": {"notes": ["The Born charges, as means over directions and each element's atoms, are 2.46 for Sr, 1.83 for Si and −2.76 for P. A line's dipole needn't follow from the mean Born charges, since their principal values run from 1.59 to 3.26 for Sr, from 1.01 to 3.19 for Si and from −3.96 to −2.03 for P."]}, "run_times": {"this_property": ["r²SCAN+rVV10 finite-difference Γ-point phonons with their ground state (18 atoms, 63 k-points): 5.3 min on 16 vCPUs (Intel Xeon).", "r²SCAN DFPT permittivity and Born charges with their ground state (18 atoms, 63 k-points, further k-points of its own for the field's response): 64 s on 16 vCPUs (AMD EPYC).", "Together these used 1.7 vCPU-hours."]}}